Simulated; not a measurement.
{"material": "Cmc2₁ Y₃GaO₆(110) on Pnma CaMnO₃(001)", "family": "junctions of semiconductors and insulators", "design": {"substrate": "CaMnO3", "film": "Y3GaO6", "fit": 1}, "method": "One abrupt interface between two stoichiometric slabs in vacuum, at 0 K, with the film strained to the substrate. Indices are on the axes of each space group's standard setting. Each crystal was relaxed beforehand in r²SCAN+rVV10 in VASP. The learned potential PET-MAD ranked its faces and endings, and with D3 chose the arrangement, and but for magnetic metals and some other magnets set the film's thinning and inner displacements and each slab's far face, which DFT holds as they are. r²SCAN+rVV10 in our DFT code (PAW, 480 eV, dipole correction) relaxed up to 6 Å on each side of the interface, and the same atoms of each slab alone, for up to three pairs of endings. The values are those of the pair with the highest work of separation less the cost of its two cuts, which is the potential's less what the bare slabs gain in DFT. Band edges are those of the unstrained bulk crystals in HSE06, plus any spin–orbit shift from r²SCAN in VASP, lined up by the atoms' potentials in each slab's middle, and followed to the interface along any field there.", "check_against_measurements": {"summary": "The valence offsets were compared with published measurements on 103 pairs, whatever face was measured, and the conduction offsets on 40, many of them derived from measured gaps. They were 0.91 and 0.93 eV off (root mean square). Half of the valence offsets were within 0.38 eV, but 19 missed by over 1 eV, and the worst by 3.9 eV. Sorted afterwards, those with a face that is said to be made neutral by a partly filled plane, or with a warning of a field, did no better than predicting no change, and those with a gap of over 6 eV were about 1.2 eV off. The work and the dipole are unchecked. About a fifth of the library was added after this comparison: most of its magnets, ordered alloys and semimetals, every crystal of over 24 atoms, and those with Pr, Nd or a noble gas.", "properties": {"valence offset": {"bar": "missed, with a mean error in a change of 0.92 eV, against a bar of 0.35 and 1.76 for predicting no change", "least_change_taken_as_resolved": "0.95 eV"}, "conduction offset": {"bar": "missed, with a mean error in a change of 0.70 eV, against a bar of 0.35 and 1.42 for predicting no change", "least_change_taken_as_resolved": "0.95 eV"}}}, "warnings": ["Real CaMnO₃ has another antiferromagnetic order than this one.", "HSE06 can miss a magnet's gap by over 1 eV. It makes those of iron(III)'s and chromium(III)'s oxides too wide, and those of manganese(II)'s compounds too narrow.", "Nothing tests how far the two crystals would react in time, or whether this interface could be grown. Other faces, endings or oxygen contents can give very different values."], "substrate": {"formula": "CaMnO3", "space_group": "Pnma", "lattice_lengths_A": [5.281, 7.41, 5.243], "face": "(001)", "cells_in_the_ending": 1, "outer_planes_before_relaxing": "O₂, O at 0.7 Å, Ca₂Mn₂ at 1.1 Å, O at 1.5 Å", "on_the_relaxed_bare_face": "each element's outermost atom lies at a depth of 0.0 Å for O, 0.8 Å for Ca and 1.0 Å for Mn", "space_group_note": "The group is that without the spins. The cell was relaxed in a magnetic order of lower symmetry.", "hse06_gap_eV": 1.91, "r2scan_rvv10_gap_without_spin_orbit_coupling_eV": 1.12, "spin_orbit_coupling_included": false, "bare_ionisation_energy_eV": 7.37, "bare_electron_affinity_eV": 5.46}, "film": {"formula": "Y3GaO6", "space_group": "Cmc2_1", "lattice_lengths_A": [8.82, 11.061, 5.396], "face": "(110)", "cells_in_the_ending": 1, "outer_planes_before_relaxing": "O, YO at 0.4 Å, GaO at 1.1 Å, YO at 1.9 Å", "on_the_relaxed_bare_face": "each element's outermost atom lies at a depth of 0.0 Å for O, 0.2 Å for Y and 0.7 Å for Ga", "note": "The lattice lengths are the unstrained crystal's, and the bare levels the strained film's.", "hse06_gap_eV": 5.43, "r2scan_rvv10_gap_without_spin_orbit_coupling_eV": 4.34, "spin_orbit_coupling_included": true, "bare_ionisation_energy_eV": 6.27, "bare_electron_affinity_eV": 0.84}, "fit": "1 cell of Y₃GaO₆(110) on 1 of CaMnO₃(001), with [001] along [100], in 39.1 Å² and 150 atoms; the film is strained by +4.8% and −2.1% in the plane and −1.2% along its normal", "values": {"valence_offset_eV": -0.15, "conduction_offset_eV": 3.38, "work_of_separation_J_per_m2": 2.33, "shortest_distance_across_A": 1.97, "interface_dipole_eV": -1.24, "alignment": "between types I and II, as the two valence edges are nearly level"}, "standard_errors": {}, "definitions": {"valence_offset_eV": "The film's valence edge less the substrate's.", "conduction_offset_eV": "The film's conduction edge less the substrate's.", "work_of_separation_J_per_m2": "The energy to part the interface into two relaxed slabs, with the film still strained.", "shortest_distance_across_A": "The shortest distance between an atom of the substrate and one of the film.", "interface_dipole_eV": "How far joining raises the film's levels against the substrate's, from where a common vacuum level puts them."}, "search": ["the learned potential PET-MAD, with D3's dispersion, relaxed 32 placings, and has a work of separation of 2.26 J/m² for this one", "CaMnO₃ ends, before relaxing and in one cell of its face, in O₂, O at 0.7 Å, Ca₂Mn₂ at 1.1 Å, O at 1.5 Å", "Y₃GaO₆ ends, before relaxing and in one cell of its face, in O, YO at 0.4 Å, GaO at 1.1 Å, YO at 1.9 Å", "the potential has no spin, and was given Ge in place of Mn"], "other_endings": [], "bonding": "shortest distance across 1.97 Å (O–Mn, the film's atom first); contacts within 1.17 times their covalent radii and 0.7 Å of both atoms' shortest: O–Mn 5.1 per nm² at 1.97–2.09 Å, Y–O 10.2 per nm² at 2.29–2.52 Å, O–Ca 7.7 per nm² at 2.51–2.59 Å", "magnetism": ["bulk CaMnO₃ is antiferromagnetic, with 2.7 µB on Mn, which came lowest from 4 collinear starts in VASP's r²SCAN before it was relaxed, by 2 meV for each magnetic atom; longer and non-collinear orders weren't tried, and the real crystal's may differ", "in our DFT code's spheres, which differ from VASP's, its magnetic atoms nearest the interface have 2.4 µB on Mn, against 2.2 µB on Mn at the bare face; inside the slab they have 2.4 µB on Mn", "CaMnO₃'s cells are counted as magnetic ones, and its slab's moments needn't cancel", "with spins started as in the bulk, the joined cell has 0.0 µB, and its parts 0.0"], "moments_of_the_structures_atoms_bohr_magnetons": [-0.08, 0.08, -0.0, -0.0, 2.29, -2.29, 0.0, -0.0, -0.04, 0.04, -0.03, 0.03, 0.0, 0.0, 2.45, -2.45, 0.0, 0.0, -0.05, 0.05, -0.05, 0.05, -0.0, -0.0, 2.44, -2.44, 0.0, 0.0, -0.05, 0.05, -0.04, 0.04, 0.0, 0.0, 2.44, -2.44, -0.0, 0.0, -0.04, 0.04, -0.05, 0.05, 0.0, 0.0, 2.44, -2.44, -0.0, 0.0, -0.05, 0.05, -0.05, 0.04, 0.0, 0.0, 2.44, -2.44, 0.0, 0.0, -0.04, 0.04, -0.05, 0.05, 0.0, 0.0, 2.43, -2.42, -0.0, 0.0, -0.05, 0.05, -0.05, 0.05, 0.0, 0.0, 2.41, -2.41, -0.0, 0.0, -0.04, 0.06, -0.07, 0.05, 0.0, -0.0, 2.41, -2.35, -0.0, 0.01, -0.07, 0.02, -0.0, -0.0, 0.0, 0.0, 0.0, 0.0, 0.0, -0.0, 0.0, -0.0, 0.0, 0.0, -0.0, -0.0, 0.0, 0.0, -0.0, -0.0, 0.0, 0.0, 0.0, 0.0, -0.0, 0.0, -0.0, -0.0, -0.0, -0.0, 0.0, -0.0, 0.0, 0.0, 0.0, 0.0, -0.0, -0.0, 0.0, 0.0, 0.0, 0.0, -0.0, 0.0, -0.0, -0.0, 0.0, -0.0, -0.0, 0.0, 0.0, -0.0, -0.0, 0.0, 0.0, -0.0, -0.0, -0.0, 0.0, 0.03, -0.0, -0.02], "structure": {"cell_A": [[5.281, 0.0, 0.0], [0.0, 7.41, 0.0], [0.0, 0.0, 57.6]], "symbols": "O O O Ca Mn Mn Ca O O O O O O Ca Mn Mn Ca O O O O O O Ca Mn Mn Ca O O O O O O Ca Mn Mn Ca O O O O O O Ca Mn Mn Ca O O O O O O Ca Mn Mn Ca O O O O O O Ca Mn Mn Ca O O O O O O Ca Mn Mn Ca O O O O O O Ca Mn Mn Ca O O O O Y O Ga O Y O O Y O O Y O O Y O Ga O Y O O Y O Ga O Y O O Y O O Y O O Y O Ga O Y O O Y O Ga O Y O O Y O O Y O O Y O Ga O Y O", "substrate_atoms": 90, "positions_from_the_learned_potential_A": [[1.49, 3.61, 7.15], [1.49, 0.1, 7.15], [5.05, 5.56, 7.69], [2.66, 1.85, 8.01], [0.13, 7.35, 8.24], [0.13, 3.76, 8.24], [2.62, 5.56, 7.72], [5.01, 1.85, 8.33], [3.71, 3.95, 9.15], [3.71, 7.16, 9.15], [1.04, 3.95, 9.8], [1.04, 7.16, 9.8], [2.52, 1.85, 10.37], [5.03, 5.56, 10.79], [2.63, 7.4, 10.75], [2.63, 3.71, 10.75], [0.15, 1.85, 10.78], [2.72, 5.56, 11.13], [4.14, 3.44, 11.87], [4.14, 0.27, 11.87], [1.52, 3.45, 12.3], [1.52, 0.26, 12.3], [0.05, 5.56, 13.04], [2.85, 1.85, 13.36], [0.0, 0.0, 13.39], [0.0, 3.7, 13.39], [2.43, 5.56, 13.43], [5.23, 1.85, 13.75], [3.75, 3.97, 14.49], [3.75, 7.15, 14.49], [1.11, 3.97, 14.92], [1.11, 7.15, 14.92], [2.59, 1.85, 15.66], [5.07, 5.56, 15.98], [2.64, 0.0, 16.02], [2.64, 3.7, 16.02], [0.21, 1.85, 16.06], [2.69, 5.56, 16.37], [4.17, 3.44, 17.11], [4.17, 0.26, 17.11], [1.53, 3.44, 17.54], [1.53, 0.26, 17.54], [0.05, 5.56, 18.29], [2.85, 1.85, 18.6], [0.0, 0.0, 18.64], [0.0, 3.7, 18.64], [2.43, 5.56, 18.68], [5.23, 1.85, 18.99], [3.75, 3.97, 19.74], [3.75, 7.15, 19.74], [1.11, 3.97, 20.16], [1.11, 7.15, 20.16], [2.59, 1.85, 20.91], [5.07, 5.56, 21.22], [2.64, 0.0, 21.26], [2.64, 3.7, 21.26], [0.21, 1.85, 21.3], [2.69, 5.56, 21.61], [4.17, 3.44, 22.36], [4.17, 0.26, 22.36], [1.53, 3.44, 22.78], [1.53, 0.26, 22.78], [0.05, 5.56, 23.53], [2.85, 1.85, 23.84], [0.0, 0.0, 23.88], [0.0, 3.7, 23.88], [2.43, 5.56, 23.92], [5.23, 1.85, 24.23], [3.77, 3.98, 24.96], [3.79, 7.13, 25.01], [1.14, 3.84, 25.4], [1.14, 7.27, 25.4], [2.81, 1.85, 26.21], [5.22, 5.56, 26.41], [2.66, 0.02, 26.53], [2.67, 3.69, 26.5], [0.12, 1.83, 26.56], [2.48, 5.55, 26.72], [4.26, 3.74, 27.51], [4.22, 7.31, 27.62], [1.58, 3.37, 28.1], [1.58, 0.35, 28.08], [0.47, 5.57, 29.05], [2.69, 1.95, 29.71], [0.02, 0.04, 29.14], [0.0, 3.64, 29.06], [2.74, 5.6, 28.96], [4.95, 1.83, 29.25], [3.88, 4.04, 30.12], [3.87, 7.04, 30.35], [3.51, 4.8, 50.45], [2.89, 6.92, 50.22], [3.63, 1.54, 50.21], [2.89, 3.17, 49.77], [1.11, 3.06, 49.44], [5.28, 4.91, 48.85], [1.23, 6.97, 48.96], [3.96, 6.73, 48.41], [5.1, 1.38, 48.35], [3.85, 3.35, 48.09], [1.2, 4.81, 47.0], [2.42, 6.92, 46.83], [1.23, 1.48, 46.59], [3.85, 1.17, 46.37], [2.68, 3.11, 46.2], [3.68, 5.22, 45.61], [0.2, 5.06, 45.47], [1.1, 6.59, 44.88], [0.0, 1.18, 44.74], [1.01, 3.78, 44.37], [3.65, 2.83, 43.91], [2.64, 5.43, 43.54], [3.74, 0.02, 43.4], [2.84, 1.55, 42.81], [1.03, 1.38, 42.68], [0.03, 3.47, 42.13], [1.2, 5.45, 41.91], [3.87, 5.08, 41.74], [5.06, 7.11, 41.44], [3.81, 1.81, 41.24], [1.17, 3.15, 40.23], [2.42, 5.26, 40.03], [1.23, 7.29, 39.73], [3.84, 6.92, 39.56], [2.67, 1.49, 39.34], [3.67, 3.58, 38.78], [0.2, 3.41, 38.66], [1.1, 4.94, 38.07], [0.0, 6.94, 37.93], [1.01, 2.13, 37.56], [3.65, 1.18, 37.1], [2.64, 3.78, 36.73], [3.74, 5.78, 36.59], [2.85, 7.32, 36.02], [1.04, 7.16, 35.86], [0.04, 1.82, 35.23], [1.22, 3.75, 35.08], [3.87, 3.43, 34.92], [5.09, 5.44, 34.7], [3.8, 0.21, 34.47], [1.12, 1.63, 33.21], [2.47, 3.61, 33.17], [1.26, 5.64, 33.02], [3.82, 5.36, 32.87], [2.68, 7.36, 32.56], [3.66, 1.94, 32.02], [0.15, 1.83, 31.59], [1.04, 3.39, 30.9], [5.23, 5.45, 31.32], [1.05, 0.28, 30.79]], "relaxed_positions_A": [[1.49, 3.61, 7.15], [1.49, 0.1, 7.15], [5.05, 5.56, 7.69], [2.66, 1.85, 8.01], [0.13, 7.35, 8.24], [0.13, 3.76, 8.24], [2.62, 5.56, 7.72], [5.01, 1.85, 8.33], [3.71, 3.95, 9.15], [3.71, 7.16, 9.15], [1.04, 3.95, 9.8], [1.04, 7.16, 9.8], [2.52, 1.85, 10.37], [5.03, 5.56, 10.79], [2.63, 7.4, 10.75], [2.63, 3.71, 10.75], [0.15, 1.85, 10.78], [2.72, 5.56, 11.13], [4.14, 3.44, 11.87], [4.14, 0.27, 11.87], [1.52, 3.45, 12.3], [1.52, 0.26, 12.3], [0.05, 5.56, 13.04], [2.85, 1.85, 13.36], [0.0, 0.0, 13.39], [0.0, 3.7, 13.39], [2.43, 5.56, 13.43], [5.23, 1.85, 13.75], [3.75, 3.97, 14.49], [3.75, 7.15, 14.49], [1.11, 3.97, 14.92], [1.11, 7.15, 14.92], [2.59, 1.85, 15.66], [5.07, 5.56, 15.98], [2.64, 0.0, 16.02], [2.64, 3.7, 16.02], [0.21, 1.85, 16.06], [2.69, 5.56, 16.37], [4.17, 3.44, 17.11], [4.17, 0.26, 17.11], [1.53, 3.44, 17.54], [1.53, 0.26, 17.54], [0.05, 5.56, 18.29], [2.85, 1.85, 18.6], [0.0, 0.0, 18.64], [0.0, 3.7, 18.64], [2.43, 5.56, 18.68], [5.23, 1.85, 18.99], [3.75, 3.97, 19.74], [3.75, 7.15, 19.74], [1.11, 3.97, 20.16], [1.11, 7.15, 20.16], [2.59, 1.85, 20.91], [5.07, 5.56, 21.22], [2.64, 0.0, 21.26], [2.64, 3.7, 21.26], [0.21, 1.85, 21.3], [2.69, 5.56, 21.61], [4.17, 3.44, 22.36], [4.17, 0.26, 22.36], [1.53, 3.44, 22.78], [1.53, 0.26, 22.78], [0.05, 5.56, 23.53], [2.85, 1.85, 23.84], [0.0, 0.0, 23.88], [0.0, 3.7, 23.88], [2.43, 5.56, 23.92], [5.23, 1.85, 24.23], [3.76, 3.98, 24.95], [3.76, 7.13, 24.98], [1.12, 3.82, 25.41], [1.12, 7.29, 25.41], [2.84, 1.84, 26.22], [5.21, 5.56, 26.38], [2.66, 0.02, 26.51], [2.67, 3.67, 26.5], [0.14, 1.83, 26.58], [2.49, 5.55, 26.67], [4.3, 3.77, 27.5], [4.23, 7.28, 27.59], [1.64, 3.37, 28.06], [1.6, 0.34, 28.08], [0.43, 5.55, 29.04], [2.65, 1.94, 29.65], [-0.01, 0.04, 29.12], [-0.02, 3.65, 29.06], [2.72, 5.6, 28.89], [4.91, 1.84, 29.18], [3.84, 4.03, 30.1], [3.83, 7.05, 30.32], [3.51, 4.81, 50.43], [2.89, 6.93, 50.19], [3.63, 1.55, 50.19], [2.89, 3.18, 49.75], [1.11, 3.07, 49.41], [5.28, 4.92, 48.82], [1.23, 6.98, 48.93], [3.96, 6.74, 48.39], [5.1, 1.39, 48.32], [3.85, 3.36, 48.06], [1.2, 4.82, 46.97], [2.42, 6.93, 46.81], [1.23, 1.49, 46.57], [3.85, 1.18, 46.34], [2.68, 3.12, 46.17], [3.68, 5.23, 45.58], [0.2, 5.07, 45.44], [1.1, 6.6, 44.85], [0.0, 1.19, 44.71], [1.01, 3.79, 44.34], [3.65, 2.84, 43.89], [2.64, 5.44, 43.52], [3.74, 0.03, 43.38], [2.84, 1.56, 42.78], [1.03, 1.39, 42.66], [0.03, 3.48, 42.11], [1.2, 5.46, 41.88], [3.87, 5.09, 41.72], [5.06, 7.12, 41.42], [3.81, 1.82, 41.22], [1.17, 3.16, 40.2], [2.42, 5.27, 40.0], [1.23, 7.3, 39.71], [3.84, 6.93, 39.54], [2.67, 1.5, 39.31], [3.67, 3.59, 38.76], [0.2, 3.42, 38.63], [1.1, 4.95, 38.04], [0.0, 6.95, 37.9], [1.01, 2.14, 37.53], [3.65, 1.19, 37.08], [2.64, 3.79, 36.7], [3.74, 5.79, 36.56], [2.85, 7.33, 35.99], [1.04, 7.17, 35.83], [0.03, 1.83, 35.22], [1.22, 3.76, 35.06], [3.87, 3.45, 34.89], [5.08, 5.45, 34.67], [3.79, 0.23, 34.44], [1.11, 1.64, 33.2], [2.46, 3.62, 33.15], [1.26, 5.64, 32.98], [3.82, 5.37, 32.84], [2.67, 7.37, 32.54], [3.64, 1.95, 31.99], [0.13, 1.83, 31.59], [0.99, 3.38, 30.86], [5.23, 5.46, 31.27], [1.01, 0.29, 30.79]], "largest_force_eV_per_A": 0.048}, "run_times": ["structure search with the learned potential PET-MAD and D3 (150 atoms): 333 s on 16 vCPUs (Intel Xeon).", "r²SCAN+rVV10 potentials and edges of a bulk crystal in our DFT code, 2 runs (20 atoms): 9 to 11 s each on 16 vCPUs (AMD EPYC).", "HSE06 band edges of a bulk crystal in our DFT code (20 atoms): 27 s on 16 vCPUs (AMD EPYC).", "HSE06 band edges of a bulk crystal in our DFT code (20 atoms): 7 s on 60 vCPUs (AMD EPYC).", "r²SCAN+rVV10 relaxation of a slab in our DFT code, 3 runs (60 to 150 atoms): 47 to 1,191 s each on 16 vCPUs (AMD EPYC, Intel Xeon).", "r²SCAN+rVV10 single point of a slab in our DFT code (150 atoms): 237 s on 60 vCPUs (Intel Xeon).", "r²SCAN+rVV10 single point of a slab in our DFT code, 2 runs (60 to 90 atoms): 46 to 196 s each on 16 vCPUs (Intel Xeon)."]}